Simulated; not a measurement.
{"series": "Adsorption of MoCl5 on hydroxylated HfO₂", "what_changes": "its form and face", "about": "These values are gathered from the members' own records, and the series may have further members that aren't given here. A pair of members is compared in the methods that have both. The methods disagree on it if two put it in opposite orders, each by more than any stated margin, and it's otherwise too close to tell if one is within that margin. Signs are counted likewise. A percentage is null where the mean size is within the margin. Agreement between methods doesn't show that they're right.", "quantities": [{"quantity": "adsorption energy, in eV", "methods_and_checks": ["Plane-wave PAW DFT, with one adsorbate in a periodic slab's cell. A learned potential proposed the poses, r²SCAN+rVV10 relaxed the best, and the other functionals took its lowest structure, which they relaxed again on metals and left as it was elsewhere, so another form may be lower in them. Each value is for the lowest structure found in which the adsorbate stays whole, counted from the clean slab and the free adsorbate, and is negative for binding. A member that reacted in every start, or in effect in its lowest structure, is missing. Reactions weren't searched for and no barrier was calculated, so a member with no remark on a lower product may be only metastable too. Members can also differ in their cell, as each one's coverage shows, and unlike surfaces in their slab's thickness and in how fully they're ended."], "members": [{"member": "hydroxylated monoclinic HfO₂(-111), with 2.3 terminal OH and 2.3 bridging OH per nm²", "note": "0.8 per nm²; Mo bonded to the surface's O at 1.74 Å, hydrogen-bonded, with 1 Mo–Cl bond much stretched, with 1 O–H bond of the slab opened; its class is unchecked against measurements; its own record has a doubt", "r²SCAN+rVV10": -3.17, "rev-vdW-DF2": -2.61, "RPBE-D3": -2.69, "HSE06-D3": -3.51, "ωB97M-V": -3.41}, {"member": "hydroxylated monoclinic HfO₂(001), with 7.6 bridging OH per nm²", "note": "0.9 per nm²; Mo bonded to the surface's O at 1.79 Å, hydrogen-bonded, with 1 Mo–Cl bond much stretched, with 1 O–H bond of the slab opened; its class is unchecked against measurements; its own record has a doubt", "r²SCAN+rVV10": -2.64, "rev-vdW-DF2": -2.19, "RPBE-D3": -2.17, "HSE06-D3": -2.94, "ωB97M-V": -2.87}, {"member": "amorphous HfO₂ with 6.7 OH per nm²", "note": "0.8 per nm²; Mo bonded to the surface's O at 1.77 Å, hydrogen-bonded, with 2 Hf–O and 1 O–H bonds of the slab opened, reaching below the outermost atoms; its class is unchecked against measurements", "r²SCAN+rVV10": -2.87, "rev-vdW-DF2": -2.41, "RPBE-D3": -2.34, "HSE06-D3": -3.06, "ωB97M-V": -3.0}], "agreement": {"margin": 0.05, "all methods": {"on_each_member's_sign": {"agree": 3, "disagree": 0}, "on_each_pair's_order": {"agree": 3, "disagree": 0}}, "rev-vdW-DF2 against r²SCAN+rVV10": {"on_each_member's_sign": {"agree": 3, "disagree": 0}, "on_each_pair's_order": {"agree": 3, "disagree": 0}, "mean_difference": 0.49, "mean_absolute_difference_as_percent_of_the_mean_size": 16.9, "mean_absolute_difference_in_changes_between_members_as_percent_of_their_mean_size": 20.8}, "RPBE-D3 against r²SCAN+rVV10": {"on_each_member's_sign": {"agree": 3, "disagree": 0}, "on_each_pair's_order": {"agree": 3, "disagree": 0}, "mean_difference": 0.493, "mean_absolute_difference_as_percent_of_the_mean_size": 17.1, "mean_absolute_difference_in_changes_between_members_as_percent_of_their_mean_size": 11.3}, "HSE06-D3 against r²SCAN+rVV10": {"on_each_member's_sign": {"agree": 3, "disagree": 0}, "on_each_pair's_order": {"agree": 3, "disagree": 0}, "mean_difference": -0.277, "mean_absolute_difference_as_percent_of_the_mean_size": 9.6, "mean_absolute_difference_in_changes_between_members_as_percent_of_their_mean_size": 28.3}, "ωB97M-V against r²SCAN+rVV10": {"on_each_member's_sign": {"agree": 3, "disagree": 0}, "on_each_pair's_order": {"agree": 3, "disagree": 0}, "mean_difference": -0.2, "mean_absolute_difference_as_percent_of_the_mean_size": 6.9, "mean_absolute_difference_in_changes_between_members_as_percent_of_their_mean_size": 20.8}}}]}